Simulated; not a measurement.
{"series": "Ordered monolayers: O–H* + R–Si(OH)₃ → O–Si(OH)₂R* + H₂O; 4H-SiC(0001), with one OH on each top Si atom; 4.88 molecules per nm²", "what_changes": "the tail", "about": "These values are gathered from the members' own records, and the series may have further members that aren't given here. A pair of members is compared in the methods that have both. The methods disagree on it if two put it in opposite orders, each by more than any stated margin, and it's otherwise too close to tell if one is within that margin. Signs are counted likewise. A percentage is null where the mean size is within the margin. Agreement between methods doesn't show that they're right.", "quantities": [{"quantity": "the energy of the equation, per molecule, in eV", "members": [{"member": "R = ethyl", "note": "This layer is overcrowded: in rev-vdW-DF2 that of 3.49 per nm², at -0.63 eV a molecule, is lower even per area.", "rev-vdW-DF2": 0.03, "r²SCAN+rVV10": -0.04, "optB88-vdW": -0.13, "BEEF-vdW": 0.6}, {"member": "R = butyl", "note": "This layer is overcrowded: in rev-vdW-DF2 that of 4.07 per nm², at -0.59 eV a molecule, is lower even per area.", "rev-vdW-DF2": -0.07, "r²SCAN+rVV10": -0.15, "optB88-vdW": -0.29, "BEEF-vdW": 0.55}, {"member": "R = phenyl", "note": "This layer is overcrowded: in rev-vdW-DF2 that of 3.49 per nm², at -0.54 eV a molecule, is lower even per area.", "rev-vdW-DF2": 0.32, "r²SCAN+rVV10": 0.26, "optB88-vdW": 0.11, "BEEF-vdW": 1.12}, {"member": "R = benzyl", "note": "This layer is overcrowded: in rev-vdW-DF2 that of 3.49 per nm², at -0.75 eV a molecule, is lower even per area.", "rev-vdW-DF2": 0.03, "r²SCAN+rVV10": -0.05, "optB88-vdW": -0.21, "BEEF-vdW": 0.85}, {"member": "R = octyl", "note": "This layer is overcrowded: in rev-vdW-DF2 that of 4.07 per nm², at -0.92 eV a molecule, is lower even per area.", "rev-vdW-DF2": -0.39, "r²SCAN+rVV10": -0.43, "optB88-vdW": -0.75, "BEEF-vdW": 0.3}, {"member": "R = 11-aminoundecyl", "note": "This layer is overcrowded: in rev-vdW-DF2 that of 4.07 per nm², at -1.30 eV a molecule, is lower even per area.", "rev-vdW-DF2": -0.78, "r²SCAN+rVV10": -0.85, "optB88-vdW": -1.26, "BEEF-vdW": -0.03}, {"member": "R = 11-hydroxyundecyl", "note": "This layer is overcrowded: in rev-vdW-DF2 that of 4.07 per nm², at -1.30 eV a molecule, is lower even per area.", "rev-vdW-DF2": -0.72, "r²SCAN+rVV10": -0.75, "optB88-vdW": -1.18, "BEEF-vdW": -0.07}, {"member": "R = undec-10-enyl", "note": "This layer is overcrowded: in rev-vdW-DF2 that of 4.07 per nm², at -1.13 eV a molecule, is lower even per area.", "rev-vdW-DF2": -0.62, "r²SCAN+rVV10": -0.7, "optB88-vdW": -1.07, "BEEF-vdW": 0.08}, {"member": "R = undecyl", "note": "This layer is overcrowded: in rev-vdW-DF2 that of 4.07 per nm², at -1.21 eV a molecule, is lower even per area.", "rev-vdW-DF2": -0.65, "r²SCAN+rVV10": -0.7, "optB88-vdW": -1.11, "BEEF-vdW": 0.19}, {"member": "R = 12,12,12-trifluorododecyl", "note": "This layer is overcrowded: in rev-vdW-DF2 that of 4.07 per nm², at -1.29 eV a molecule, is lower even per area.", "rev-vdW-DF2": -0.62, "r²SCAN+rVV10": -0.69, "optB88-vdW": -1.13, "BEEF-vdW": 0.17}, {"member": "R = biphenyl-4-yl", "note": "This layer is overcrowded: in rev-vdW-DF2 that of 3.49 per nm², at -0.90 eV a molecule, is lower even per area. Another packing fell 0.06 eV a molecule lower in rev-vdW-DF2, as a new Si–O bond formed, so this layer may not last.", "rev-vdW-DF2": 0.21, "r²SCAN+rVV10": 0.11, "optB88-vdW": -0.14, "BEEF-vdW": 1.15}, {"member": "R = dodecyl", "note": "This layer is overcrowded: in rev-vdW-DF2 that of 4.07 per nm², at -1.29 eV a molecule, is lower even per area.", "rev-vdW-DF2": -0.74, "r²SCAN+rVV10": -0.82, "optB88-vdW": -1.23, "BEEF-vdW": 0.0}, {"member": "R = octadecyl", "note": "This layer is overcrowded: in rev-vdW-DF2 that of 4.07 per nm², at -1.84 eV a molecule, is lower even per area.", "rev-vdW-DF2": -1.18, "r²SCAN+rVV10": -1.24, "optB88-vdW": -1.88, "BEEF-vdW": -0.33}], "agreement": {"margin": 0.1, "r²SCAN+rVV10 against rev-vdW-DF2": {"on_each_member's_sign": {"agree": 10, "disagree": 0, "too_close_to_tell": 3}, "on_each_pair's_order": {"agree": 65, "disagree": 0, "too_close_to_tell": 13}, "mean_difference": -0.0669, "mean_absolute_difference_as_percent_of_the_mean_size": 13.7, "mean_absolute_difference_in_changes_between_members_as_percent_of_their_mean_size": 4.1}, "optB88-vdW against rev-vdW-DF2": {"on_each_member's_sign": {"agree": 9, "disagree": 1, "too_close_to_tell": 3}, "on_each_pair's_order": {"agree": 62, "disagree": 0, "too_close_to_tell": 16}, "mean_difference": -0.392, "mean_absolute_difference_as_percent_of_the_mean_size": 80.0, "mean_absolute_difference_in_changes_between_members_as_percent_of_their_mean_size": 33.2}, "BEEF-vdW against rev-vdW-DF2": {"on_each_member's_sign": {"agree": 3, "disagree": 3, "too_close_to_tell": 7}, "on_each_pair's_order": {"agree": 63, "disagree": 0, "too_close_to_tell": 15}, "mean_difference": 0.751, "mean_absolute_difference_as_percent_of_the_mean_size": 153.5, "mean_absolute_difference_in_changes_between_members_as_percent_of_their_mean_size": 23.1}}}, {"quantity": "the change of work function, in eV"}]}